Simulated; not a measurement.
{"formula": "Ba4Cr2TaS9", "space_group": "P321", "property": "Bader charges", "method": {"name": "r²SCAN, with Bader's analysis of the density", "program": "our DFT code", "known_error": "In our tests on over 100 crystals, our DFT code's and VASP's mean charges of an element differed by 0.01 e in the median, and by about 0.3 e at most, in perchlorates, where our DFT code's match a calculation with all the electrons."}, "notes": ["Sites are numbered by element in the order of the structure's list, and are given only where an element's atoms differ by 0.05 e or more.", "A Bader charge is not an oxidation state: in a salt it's usually smaller, and in an alloy it also counts how the atoms share the space.", "Our own script averages the atoms' charges, and gives any maximum of the density on a bond between two like atoms of a non-metal or metalloid to those atoms.", "The values leave out spin–orbit coupling.", "The remaining notes are on the crystal's structure and ground state.", "r²SCAN can choose the wrong magnetic order, or give one to a crystal that really has none."], "caution": "The crystal's structure or ground state is in some doubt; see the notes after the results.", "structure": {"cell": {"a": 11.974, "c": 9.35}, "sites": [["Ba", "3e", 0.3789, 0, 0], ["Ba", "3f", 0.3156, 0, 0.5], ["Ba", "6g", 0.0452, 0.7077, 0.2426], ["Cr", "2c", 0, 0, 0.3329], ["Cr", "2d", "1/3", "2/3", 0.1027], ["Cr", "2d", "1/3", "2/3", 0.4379], ["Ta", "1a", 0, 0, 0], ["Ta", "2d", "1/3", "2/3", 0.7525], ["S", "3f", 0.8442, 0, 0.5], ["S", "6g", 0.0148, 0.1646, 0.8248], ["S", "6g", 0.164, 0.5196, 0.2681], ["S", "6g", 0.1883, 0.6877, 0.9405], ["S", "6g", 0.1884, 0.6897, 0.5892]], "relaxed_in": "r²SCAN", "starting_structure": "a guess, made by putting other elements into another crystal's structure, and relaxing or resizing it with learned potentials"}, "values": {"mean_charges_e": {"Ba": 1.5, "Cr": 1.38, "Ta": 1.98, "S": -1.19}, "charges_of_unlike_sites_e": {"S1": -1.2, "S2": -1.19, "S3": -1.24, "S4": -1.21, "S5": -1.13}, "mean_basin_volumes_Å3": {"Ba": 26.2, "Cr": 9.6, "Ta": 14.3, "S": 27.6}}, "ground_state": {"method": "r²SCAN", "program": "our DFT code", "energy_above_hull_meV_per_atom": 0, "magnetic_order": "ferrimagnetic", "kind_of_order_is_decided_in_this_method": false}, "notes_on_the_results": {"notes": ["The remaining notes are on the crystal's structure and ground state.", "The magnetic order is undecided, since the lowest states are too close to rank with confidence.", "Without a U, the gap in r²SCAN of a compound with moments on an open d shell can be several times too narrow."]}, "run_times": {"this_property": ["Our DFT code, r²SCAN single point with Bader charges (48 atoms, 48 k-points, spin-polarised): 3.4 min on 16 vCPUs (AMD EPYC)."]}}